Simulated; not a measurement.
{"property": "how strain changes a point defect's energies", "host": "polar orthorhombic HfO2", "formula": "HfO2", "defect": "an interstitial H", "symbol": "H_i", "method": "Plane-wave PAW DFT, in a supercell of 144 sites with one k-point away from Γ, Gaussian smearing of 0.01 eV and no symmetry, at 0 K and without vibrations, dispersion or spin–orbit coupling. Each charge starts from its own lowest site, structure and spin, which a search of many sites, rebonded shapes and random moves had found in r²SCAN and HSE06, without strain and with an older build. HSE06 relaxed the atoms to 0.005 eV/Å without strain, and to 0.01 at each strain of the series. DD-r²SCAN and r²SCAN each moved the atoms again, without strain. Each method has its own lattice and elastic constants, and its cutoff's middle is 510 eV in HSE06, 570 eV in DD-r²SCAN and 570 eV in r²SCAN. DD-r²SCAN is a dielectric-dependent global hybrid on r²SCAN, whose 21.2% of exact exchange is the inverse of r²SCAN's optical permittivity. Each relaxed cell was searched for lower electronic states. A strained one starts from the unstrained structure and magnetic order, so another form may come lower under strain. Dipoles come from the stress less the perfect supercell's, averaged over the defect's own symmetry. Charged formation energies have Kumagai and Oba's correction, with r²SCAN's static permittivity and its slope in the strain. Their dipoles take the band edge's own slope, in place of the program's estimated offset.", "known_error": "Against measurements, and as a share of their mean size, HSE06 missed the volumes of 12 dopants in Si, Ge, GaAs and diamond by 20% on average, the pressure shifts of 16 levels in Si, Ge, GaAs and InP by 19%, and the traceless dipoles of 6 defects in Si and diamond by 26%, with every clear sign right. Most of those levels' shifts are largely the band's own. No other host was checked, and so no oxide or nitride.", "definitions": "Strain and stress are positive in tension. The conventional cell's a lies along x and its b in the plane of x and y, and tensors are listed as xx, yy, zz, yz, xz and xy. The elastic dipole is minus the formation energy's slope in the strain, with the atoms' chemical potentials fixed. The relaxation volume is that energy's slope in the pressure, where 1 Å³ is 6.24 meV/GPa. It's the crystal's change of volume at a fixed number of sites. An atom's listed neighbours are only its nearest, and may leave out bonds that are over about a tenth longer. A charged defect's values depend on where its electrons go, and have the Fermi level tied to the valence band's top unless they name the conduction band. Where a strain splits either edge, dipoles and slopes take its mean, while the series takes the highest valence state and the lowest conduction one. Under biaxial strain the crystal is a film on the named plane with a free face, and under uniaxial stress a bar along the named direction with free sides, both by linear elasticity. The values hold only for the printed form and its copies under the host's symmetry. Any form on an unlike site or along an unlike bond wasn't strained, though it can lie close in energy and have slopes of the other sign.", "notes": [], "host_crystal": {"space_group": "Pca2_1", "a_b_c_Å": {"HSE06": [5.245, 5.034, 5.061], "DD-r²SCAN": [5.226, 5.017, 5.043], "r²SCAN": [5.246, 5.03, 5.059]}, "volume_per_atom_Å3": {"HSE06": 11.14, "DD-r²SCAN": 11.02, "r²SCAN": 11.12}, "bulk_modulus_GPa": {"HSE06": 222, "DD-r²SCAN": 235, "r²SCAN": 223}, "elastic_constants_in_HSE06_GPa": {"C11": 384, "C12": 146, "C13": 108, "C22": 425, "C23": 134, "C33": 416, "C44": 100, "C55": 93, "C66": 137}, "band_gap_eV": {"HSE06": 6.09, "DD-r²SCAN": 6.9, "r²SCAN": 4.94}, "gap_under_pressure_meV_per_GPa": {"HSE06": 8.8, "DD-r²SCAN": 11.3, "r²SCAN": 11.1}, "dipole_to_add_per_unit_charge_for_the_conduction_band_in_HSE06_eV": [-0.1, 2.9, 3.4, 0.0, 0.0, 0.0]}, "states": [{"charge": 1, "net_spin_μB": 0, "structure_in_HSE06": {"point_group_within_0.1_Å": "1", "in_words": "One H lies between the sites, with 1 O at 0.97 Å.", "nearest_atoms_Å": ["H 0.00 0.00 0.00", "O -0.73 0.55 -0.32"]}, "Bader_charges_and_volumes_in_HSE06": "H +0.58 e and 1.5 Å³; the perfect host's Hf +2.78 e and 9.7 Å³; the perfect host's O -1.39 e and 11.9 Å³", "elastic_dipole_eV": {"HSE06": [3.8, 0.6, 2.7, 2.0, -0.7, 2.6], "DD-r²SCAN": [3.7, 0.4, 2.5, 2.0, -0.7, 2.7], "r²SCAN": [3.6, 0.6, 2.6, 2.0, -0.7, 2.5]}, "relaxation_volume_Å3": {"HSE06": 1.8, "DD-r²SCAN": 1.6, "r²SCAN": 1.7}, "relaxation_volume_with_the_Fermi_level_at_the_conduction_band_Å3": {"HSE06": 3.2, "DD-r²SCAN": 3.4, "r²SCAN": 3.5}, "slopes_of_the_formation_energy": {"meV_per_%_of_biaxial_strain": {"(0 0 1)": {"HSE06": -29, "DD-r²SCAN": -26, "r²SCAN": -27}}, "meV_per_%_of_strain_under_uniaxial_stress": {"[1 0 0]": {"HSE06": -32, "DD-r²SCAN": -32, "r²SCAN": -30}}}}, {"charge": -1, "net_spin_μB": 0, "structure_in_HSE06": {"point_group_within_0.1_Å": "1", "in_words": "One H lies between the sites, with 2 Hf at 1.95 to 2.01 Å, 2 O at 2.11 to 2.13 Å, 2 O at 2.29 to 2.30 Å and 1 Hf at 2.51 Å. One O has 2 Hf at 2.06 to 2.10 Å, 1 H at 2.11 Å, 1 Hf at 2.25 Å and 1 Hf at 2.54 Å, and lies 0.57 Å from a site of O, which in the perfect crystal has 3 neighbours at a mean 2.10 Å.", "nearest_atoms_Å": ["O -0.29 -0.60 -0.81", "H 0.29 0.60 0.81", "Hf 0.45 0.75 2.75", "Hf -1.67 0.70 0.39", "Hf 0.80 -1.96 0.31", "Hf 0.45 0.70 -2.28", "O -0.69 2.31 1.65", "O 2.10 1.77 1.58", "O -1.33 -0.26 2.20", "Hf 0.81 3.02 0.33", "Hf -2.06 -1.87 -2.11"]}, "Bader_charges_and_volumes_in_HSE06": "H -0.54 e and 5.3 Å³; O -1.39 e and 11.3 Å³", "elastic_dipole_eV": {"HSE06": [-0.3, 7.2, 7.2, -1.3, -2.3, -0.8], "DD-r²SCAN": [-0.1, 7.6, 7.7, -1.7, -2.6, -0.7], "r²SCAN": [0.0, 7.3, 7.5, -1.4, -2.3, -0.7]}, "relaxation_volume_Å3": {"HSE06": 3.2, "DD-r²SCAN": 3.3, "r²SCAN": 3.4}, "relaxation_volume_with_the_Fermi_level_at_the_conduction_band_Å3": {"HSE06": 1.8, "DD-r²SCAN": 1.5, "r²SCAN": 1.6}, "slopes_of_the_formation_energy": {"meV_per_%_of_biaxial_strain": {"(0 0 1)": {"HSE06": -28, "DD-r²SCAN": -28, "r²SCAN": -28}}, "meV_per_%_of_strain_under_uniaxial_stress": {"[1 0 0]": {"HSE06": 35, "DD-r²SCAN": 38, "r²SCAN": 35}}}}], "levels": [{"transition": "(+1/-1)", "above_the_valence_band_eV": {"HSE06": 4.06, "DD-r²SCAN": 4.47, "r²SCAN": 3.23}, "growth_of_its_distance_from_the_valence_band_meV_per_GPa": {"HSE06": 4, "DD-r²SCAN": 6, "r²SCAN": 5}, "growth_of_its_distance_from_the_conduction_band_meV_per_GPa": {"HSE06": 4, "DD-r²SCAN": 6, "r²SCAN": 6}}], "agreement_of_the_methods": "Each of the defect's volumes and slopes has 3 methods. Of the 10 that aren't close to zero, they agree on every sign, and their range is a median 8% of the largest size. They agree on the order of the charges' volumes.", "series_in_HSE06": {"hydrostatic_pressure": {"volume_change_%": [-1.5, 0.0, 1.5], "pressure_GPa": [3.48, 0.0, -3.15], "band_gap_eV": [6.121, 6.085, 6.062], "charge_+1": {"change_in_formation_energy_meV": [35, 0, -41], "the_same_at_the_conduction_band_meV": [71, 0, -64], "mean_distance_from_H_to_its_1_nearest_O_Å": [0.969, 0.969, 0.969]}, "charge_-1": {"change_in_formation_energy_meV": [68, 0, -62], "mean_distance_from_H_to_its_2_nearest_Hf_Å": [1.975, 1.979, 1.983]}, "(+1/-1)_above_the_valence_band_eV": [4.073, 4.057, 4.046]}, "biaxial_strain_on_(0 0 1)": {"strain_%": [-2.0, -1.0, 0.0, 1.0, 2.0], "stress_GPa": [-10.51, -5.04, 0.0, 4.52, 8.34], "volume_change_per_unit_strain": 1.42, "band_gap_eV": [6.093, 6.098, 6.085, 6.081, 6.102], "rise_of_the_valence_top_beyond_its_mean_slope_meV": [17, -2, 0, -3, -18], "charge_+1": {"change_in_formation_energy_meV": [79, 28, 0, -30, -64], "the_same_at_the_conduction_band_meV": [86, 41, 0, -34, -48], "mean_distance_from_H_to_its_1_nearest_O_Å": [0.969, 0.969, 0.969, 0.969, 0.968]}, "charge_-1": {"change_in_formation_energy_meV": [-12, 18, 0, -30, -62], "mean_distance_from_H_to_its_2_nearest_Hf_Å": [2.013, 1.987, 1.979, 1.975, 1.972]}, "(+1/-1)_above_the_valence_band_eV": [4.012, 4.052, 4.057, 4.057, 4.058]}, "uniaxial_stress_along_[1 0 0]": {"strain_%": [-1.0, 0.0, 1.0], "stress_GPa": [-3.36, 0.0, 3.11], "volume_change_per_unit_strain": 0.54, "band_gap_eV": [6.071, 6.085, 6.102], "charge_+1": {"change_in_formation_energy_meV": [33, 0, -31], "the_same_at_the_conduction_band_meV": [19, 0, -15], "mean_distance_from_H_to_its_1_nearest_O_Å": [0.968, 0.969, 0.969]}, "charge_-1": {"change_in_formation_energy_meV": [-38, 0, 34], "mean_distance_from_H_to_its_2_nearest_Hf_Å": [1.975, 1.979, 1.984]}, "(+1/-1)_above_the_valence_band_eV": [4.021, 4.057, 4.09]}}, "run_times": ["HSE06 relaxation and search for lower states of the perfect supercell, in the DFT code (144 atoms): 43 s on one H200.", "HSE06 relaxation and search for lower states, in the DFT code, 2 runs (145 atoms): 42 to 49 s each on one H200.", "HSE06 relaxations and searches for lower states under strain of the perfect supercell, in the DFT code, 3 runs (144 atoms): 71 to 142 s each on one H200.", "HSE06 relaxations and searches for lower states under strain, in the DFT code (145 atoms): 274 s on one H200.", "HSE06 relaxations and searches for lower states under strain, in the DFT code (145 atoms): 298 s on one H100.", "DD-r²SCAN relaxation and search for lower states of the perfect supercell, in the DFT code (144 atoms): 57 s on one H100.", "DD-r²SCAN relaxation and search for lower states, in the DFT code, 2 runs (145 atoms): 59 to 66 s each on one H200.", "r²SCAN relaxation and search for lower states of the perfect supercell, in the DFT code (144 atoms): 171 s on 16 vCPUs (AMD EPYC).", "r²SCAN relaxation and search for lower states, in the DFT code, 2 runs (145 atoms): 134 to 139 s each on 16 vCPUs (AMD EPYC)."]}